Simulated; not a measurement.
{"series": "Thermal ALD from Ni(tmeda)Cl2 and SiH3CH3", "what_changes": "the film or its face", "about": "These values are gathered from the members' own records, and the series may have further members that aren't given here. A pair of members is compared in the methods that have both. The methods disagree on it if two put it in opposite orders, each by more than any stated margin, and it's otherwise too close to tell if one is within that margin. Signs are counted likewise. A percentage is null where the mean size is within the margin. Agreement between methods doesn't show that they're right.", "quantities": [{"quantity": "the lowest temperature at which the film grows, limited or not, in K", "methods_and_checks": ["Our own mean-field simulations of thermal ALD on one face of the film, every 25 °C from 50 to 650 °C, with rate constants from plane-wave DFT: rev-vdW-DF2's structures and vibrations, and each functional's single points. Doses are 10 Pa of the precursor for 2 s and 100 Pa of each co-reactant for 10 s. optB88-vdW is close kin to rev-vdW-DF2, and RPBE has no dispersion, which can give a molecule a false barrier to landing. The model has only the film's own surface and buries free carbon only where a quantity says so, so it can miss the decomposition that ends a real window. It assumes that by-products never return, so that an uphill cycle can run, that a dose of Si or B limits itself, and that just one layer of a compound film can react in a cycle, and mixes freely. It also assumes that H and a co-reactant's own species don't crowd the precursor's, though in DFT's layers they do. Many windows rest on that, so a note gives rev-vdW-DF2's value with shared crowding where it differs. Each cycle has its own list of steps, whose choice can change a carbon-bearing precursor's growth hundreds of times, and decide whether there is any. A full layer can jam, since a step's products need their whole size in it, which can give a false lack of growth. Growth can be very sensitive to those sizes: making one residue 7% smaller cut one cycle's a hundredfold, and giving fragments that differ only in H their own sizes, in place of one, moved some onsets by over 200 K, in several functionals alike. Growth counts as the film's where it's near its composition, the precursor doesn't go on depositing with its residues, and no one foreign solid stays favoured, with over one atom a nm² of its foreign elements on the face, through all the doses (in unlimited growth, the precursor's) of the last cycle, or of most of the last ones where they swing. One usually is after some dose, so a real film may be impure. Growth doesn't count as self-limited where a longer dose of the precursor, or of a co-reactant with Al or Zn, was found to raise the deposit steeply, to several layers. All four functionals put every checked deposition from a halide, a carbonyl or RuO4 too far uphill, by about half of its enthalpy's mean size, so a lack of growth, or etching, may be false even where they agree. This model missed our pass mark against published processes (70% of each outcome right, and temperatures within 50 K, better than guessing their median and 75% in order). So did an earlier version, whose cases guided its changes. It ran at its own doses, on flat faces, and is fitted to no case, but wasn't built blind to any. Growth counted, self-limited or not, at any temperature that the paper tried, unless one foreign solid stayed favoured. The figures are rev-vdW-DF2's. Its new cases are too few for a pass. Of 6 processes that grew the metal, it grew it in 3, but all of those are just old cases with one more dose. In 6 that grew an oxide or a nitride, it grew no metal, but nothing else either. For 7 precursors, its temperatures of decomposition were a mean 219 K from the published ones (42% of the absolute temperature; +162 K with its sign), or 120 K (23%; +40 K) if their carbon can become graphite, against 85 K for guessing their median. Many of the published ones are only upper bounds, and one is disputed. On the old cases, which are no test of the changes, it grew the metal in 19 of the 24 that did (RPBE in 4, and rev-vdW-DF2 in 2 if every adsorbate crowds every other), and wrongly in 3 of the 11 that didn't. It was off by 78 K (16%; +58 K) in 18 lowest reported temperatures of growth, against 47 K for guessing, and by 267 K (50%; +255 K) in 8 of decomposition, or 126 K (24%; +37 K) with graphite, against 86 K. Temperatures outside 50 to 650 °C count as those ends, and without graphite 9 of the 15 precursors didn't decompose below 650 °C. Most of the processes that grew the metal burn the ligands of Ru, Rh or Ir, and none confirms the model's growth from a chloride, or of a silicide or an aluminide. The model also missed our pass mark on published processes for Co, Cu, Ni, Pt, W and four nitrides, with no silicide or aluminide among them. They were listed beforehand, but the model was then changed after runs on closely related cycles, and a few weren't calculated. In rev-vdW-DF2 it grew the metal in 13 of 15 that did (7 if every adsorbate crowds every other, and 4 in RPBE), though two of those were only a Cu precursor's own decomposition. The count stayed at 13 until more of nitrogen's steps were added, which made it 14, but that came after these results had been seen, so the gain is no test. It grew the metal in just 2 of 12 more that had been set aside as poorer tests. It grew a conducting nitride in 2 of 10 that did, and only from 450 °C. Of 28 that gave an oxide, another nitride or nothing, it wrongly grew the conductor in 11 (4 with that crowding), and nothing in 14. With O₂ or O₃ as the only co-reactant, all 12 processes of Co, Cu, Ni and W really gave oxides, but it gave the metal in 7. It was off by a mean 122 K (23% of the absolute temperature; +89 K with its sign) in 11 lowest reported temperatures of growth, most of all on the nitrides, against 79 K for guessing their median. In 11 temperatures of decomposition, many only bounds and none on Cu or Ni, it was off by 264 K (51%; +264 K), or 135 K (26%; +84 K) with graphite, against 66 K. Those figures count as 650 °C the 2 that didn't grow below that, and the 7 that didn't decompose (1 with graphite)."], "members": [{"member": "NiSi(010)", "note": "None up to 923 K in rev-vdW-DF2, r²SCAN+rVV10 and optB88-vdW. With shared crowding, 573 K. How much of it would form wasn't calculated. At 300 °C in RPBE the deposit's ratio of Si to Ni is over an eighth off 1, so some or all of it is another silicide or the metal, though it counts as NiSi. Any metal from the precursor by itself grows at this compound face's rates, though it would soon cover the face, so such growth may be false. The precursor's carbon has no sink in the model's main runs, so any that stays shuts the face, and limits the growth by assumption. A lack of deposition by the precursor alone, or a window's upper end, is therefore no sign that it's stable. Only bare C atoms and chains become graphite, so any other fragments can jam the face, and delay that by over 100 K. Each functional takes free Ni(tmeda)Cl2 at its own lowest spin, with 0 unpaired electrons in rev-vdW-DF2, but 2 in r²SCAN+rVV10 and 2 in RPBE. On the face they all began from rev-vdW-DF2's spin, so one that favours another may bind it too weakly, by up to several tenths of an eV. In rev-vdW-DF2 at 200 to 400 °C a dose converts or removes nearly all of the main solid in the one layer within reach, so with a deeper reach it might go on. Near or below the simulated amounts of Ni*, DFT's layers rebuild the face or react, so their saturation is unsure, and a real face may go on reacting.", "RPBE": 548.0}, {"member": "NiSi(111)", "note": "None up to 923 K in rev-vdW-DF2, r²SCAN+rVV10 and optB88-vdW. With shared crowding, 773 K. How much of it would form wasn't calculated. At 650 °C in RPBE the deposit's ratio of Si to Ni is over an eighth off 1, so some or all of it is another silicide or the metal, though it counts as NiSi. Any metal from the precursor by itself grows at this compound face's rates, though it would soon cover the face, so such growth may be false. The precursor's carbon has no sink in the model's main runs, so any that stays shuts the face, and limits the growth by assumption. A lack of deposition by the precursor alone, or a window's upper end, is therefore no sign that it's stable. In the other limit, if its carbon can also become graphite with no barrier, which may be too easy, the precursor alone first goes on depositing at 650 °C in rev-vdW-DF2. Only bare C atoms and chains become graphite, so any other fragments can jam the face, and delay that by over 100 K. Each functional takes free Ni(tmeda)Cl2 at its own lowest spin, with 0 unpaired electrons in rev-vdW-DF2, but 2 in r²SCAN+rVV10 and 2 in RPBE. On the face they all began from rev-vdW-DF2's spin, so one that favours another may bind it too weakly, by up to several tenths of an eV. In rev-vdW-DF2 at 275 to 400 °C a dose converts or removes nearly all of the main solid in the one layer within reach, so with a deeper reach it might go on.", "RPBE": 923.0}, {"member": "NiSi₂(111)", "note": "None up to 923 K in RPBE. With shared crowding, 848 K. Any metal from the precursor by itself grows at this compound face's rates, though it would soon cover the face, so such growth may be false. The precursor's carbon has no sink in the model's main runs, so any that stays shuts the face, and limits the growth by assumption. A lack of deposition by the precursor alone, or a window's upper end, is therefore no sign that it's stable. In the other limit, if its carbon can also become graphite with no barrier, which may be too easy, the precursor alone first goes on depositing at 575 °C in rev-vdW-DF2. Only bare C atoms and chains become graphite, so any other fragments can jam the face, and delay that by over 100 K. Each functional takes free Ni(tmeda)Cl2 at its own lowest spin, with 0 unpaired electrons in rev-vdW-DF2, but 2 in r²SCAN+rVV10 and 2 in RPBE. On the face they all began from rev-vdW-DF2's spin, so one that favours another may bind it too weakly, by up to several tenths of an eV. At 175 °C in rev-vdW-DF2; 200 °C in optB88-vdW, where no growth is given, Ni starts to deposit within 200 more cycles, though perhaps not as the pure film. A functional was run so long at one temperature at most, so growth may start late at others too. In rev-vdW-DF2 at 375 to 400 °C a dose converts or removes nearly all of the main solid in the one layer within reach, so with a deeper reach it might go on. Near or below the simulated amounts of Ni*, CH3* and Cl*, DFT's layers rebuild the face or react, so their saturation is unsure, and a real face may go on reacting.", "rev-vdW-DF2": 773.0, "r²SCAN+rVV10": 648.0, "optB88-vdW": 873.0}, {"member": "δ-Ni₂Si(100)", "note": "None up to 923 K in rev-vdW-DF2, r²SCAN+rVV10, optB88-vdW and RPBE. The cycles already deposit from 323 K in r²SCAN+rVV10 (solid C) and 323 K in RPBE (solid C), and only the favouring of that solid keeps this from counting. How much of it would form wasn't calculated. Any metal from the precursor by itself grows at this compound face's rates, though it would soon cover the face, so such growth may be false. The precursor's carbon has no sink in the model's main runs, so any that stays shuts the face, and limits the growth by assumption. A lack of deposition by the precursor alone, or a window's upper end, is therefore no sign that it's stable. In the other limit, if its carbon can also become graphite with no barrier, which may be too easy, the precursor alone first goes on depositing at 350 °C in rev-vdW-DF2. Only bare C atoms and chains become graphite, so any other fragments can jam the face, and delay that by over 100 K. NiCl2 leaves as fast as its vapour pressure in the model allows at 350 to 375 °C in r²SCAN+rVV10. That rate is an upper bound, and the pressure can be several powers of ten off, so any etching, onset or end of growth there is unsure. Each functional takes free Ni(tmeda)Cl2 at its own lowest spin, with 0 unpaired electrons in rev-vdW-DF2, but 2 in r²SCAN+rVV10 and 2 in RPBE. On the face they all began from rev-vdW-DF2's spin, so one that favours another may bind it too weakly, by up to several tenths of an eV. In rev-vdW-DF2 at 50 to 400 °C a dose converts or removes nearly all of the main solid in the one layer within reach, so with a deeper reach it might go on. Near or below the simulated amounts of Si*, DFT's layers rebuild the face or react, so their saturation is unsure, and a real face may go on reacting."}]}, {"quantity": "the lowest temperature at which the precursor by itself goes on depositing its metal, or a carbide, nitride, oxide or phosphide of it, in K", "methods_and_checks": ["Our own mean-field simulations of thermal ALD on one face of the film, every 25 °C from 50 to 650 °C, with rate constants from plane-wave DFT: rev-vdW-DF2's structures and vibrations, and each functional's single points. Doses are 10 Pa of the precursor for 2 s and 100 Pa of each co-reactant for 10 s. optB88-vdW is close kin to rev-vdW-DF2, and RPBE has no dispersion, which can give a molecule a false barrier to landing. The model has only the film's own surface and buries free carbon only where a quantity says so, so it can miss the decomposition that ends a real window. It assumes that by-products never return, so that an uphill cycle can run, that a dose of Si or B limits itself, and that just one layer of a compound film can react in a cycle, and mixes freely. It also assumes that H and a co-reactant's own species don't crowd the precursor's, though in DFT's layers they do. Many windows rest on that, so a note gives rev-vdW-DF2's value with shared crowding where it differs. Each cycle has its own list of steps, whose choice can change a carbon-bearing precursor's growth hundreds of times, and decide whether there is any. A full layer can jam, since a step's products need their whole size in it, which can give a false lack of growth. Growth can be very sensitive to those sizes: making one residue 7% smaller cut one cycle's a hundredfold, and giving fragments that differ only in H their own sizes, in place of one, moved some onsets by over 200 K, in several functionals alike. Growth counts as the film's where it's near its composition, the precursor doesn't go on depositing with its residues, and no one foreign solid stays favoured, with over one atom a nm² of its foreign elements on the face, through all the doses (in unlimited growth, the precursor's) of the last cycle, or of most of the last ones where they swing. One usually is after some dose, so a real film may be impure. Growth doesn't count as self-limited where a longer dose of the precursor, or of a co-reactant with Al or Zn, was found to raise the deposit steeply, to several layers. All four functionals put every checked deposition from a halide, a carbonyl or RuO4 too far uphill, by about half of its enthalpy's mean size, so a lack of growth, or etching, may be false even where they agree. This model missed our pass mark against published processes (70% of each outcome right, and temperatures within 50 K, better than guessing their median and 75% in order). So did an earlier version, whose cases guided its changes. It ran at its own doses, on flat faces, and is fitted to no case, but wasn't built blind to any. Growth counted, self-limited or not, at any temperature that the paper tried, unless one foreign solid stayed favoured. The figures are rev-vdW-DF2's. Its new cases are too few for a pass. Of 6 processes that grew the metal, it grew it in 3, but all of those are just old cases with one more dose. In 6 that grew an oxide or a nitride, it grew no metal, but nothing else either. For 7 precursors, its temperatures of decomposition were a mean 219 K from the published ones (42% of the absolute temperature; +162 K with its sign), or 120 K (23%; +40 K) if their carbon can become graphite, against 85 K for guessing their median. Many of the published ones are only upper bounds, and one is disputed. On the old cases, which are no test of the changes, it grew the metal in 19 of the 24 that did (RPBE in 4, and rev-vdW-DF2 in 2 if every adsorbate crowds every other), and wrongly in 3 of the 11 that didn't. It was off by 78 K (16%; +58 K) in 18 lowest reported temperatures of growth, against 47 K for guessing, and by 267 K (50%; +255 K) in 8 of decomposition, or 126 K (24%; +37 K) with graphite, against 86 K. Temperatures outside 50 to 650 °C count as those ends, and without graphite 9 of the 15 precursors didn't decompose below 650 °C. Most of the processes that grew the metal burn the ligands of Ru, Rh or Ir, and none confirms the model's growth from a chloride, or of a silicide or an aluminide. The model also missed our pass mark on published processes for Co, Cu, Ni, Pt, W and four nitrides, with no silicide or aluminide among them. They were listed beforehand, but the model was then changed after runs on closely related cycles, and a few weren't calculated. In rev-vdW-DF2 it grew the metal in 13 of 15 that did (7 if every adsorbate crowds every other, and 4 in RPBE), though two of those were only a Cu precursor's own decomposition. The count stayed at 13 until more of nitrogen's steps were added, which made it 14, but that came after these results had been seen, so the gain is no test. It grew the metal in just 2 of 12 more that had been set aside as poorer tests. It grew a conducting nitride in 2 of 10 that did, and only from 450 °C. Of 28 that gave an oxide, another nitride or nothing, it wrongly grew the conductor in 11 (4 with that crowding), and nothing in 14. With O₂ or O₃ as the only co-reactant, all 12 processes of Co, Cu, Ni and W really gave oxides, but it gave the metal in 7. It was off by a mean 122 K (23% of the absolute temperature; +89 K with its sign) in 11 lowest reported temperatures of growth, most of all on the nitrides, against 79 K for guessing their median. In 11 temperatures of decomposition, many only bounds and none on Cu or Ni, it was off by 264 K (51%; +264 K), or 135 K (26%; +84 K) with graphite, against 66 K. Those figures count as 650 °C the 2 that didn't grow below that, and the 7 that didn't decompose (1 with graphite)."], "members": [{"member": "NiSi(010)", "note": "Any metal from the precursor by itself grows at this compound face's rates, though it would soon cover the face, so such growth may be false. The precursor's carbon has no sink in the model's main runs, so any that stays shuts the face, and limits the growth by assumption. A lack of deposition by the precursor alone, or a window's upper end, is therefore no sign that it's stable. Only bare C atoms and chains become graphite, so any other fragments can jam the face, and delay that by over 100 K. Each functional takes free Ni(tmeda)Cl2 at its own lowest spin, with 0 unpaired electrons in rev-vdW-DF2, but 2 in r²SCAN+rVV10 and 2 in RPBE. On the face they all began from rev-vdW-DF2's spin, so one that favours another may bind it too weakly, by up to several tenths of an eV. Near or below the simulated amounts of Ni*, DFT's layers rebuild the face or react, so their saturation is unsure, and a real face may go on reacting."}, {"member": "NiSi(111)", "note": "No temperature can be given in r²SCAN+rVV10 and RPBE. With shared crowding, 898 K. Any metal from the precursor by itself grows at this compound face's rates, though it would soon cover the face, so such growth may be false. The precursor's carbon has no sink in the model's main runs, so any that stays shuts the face, and limits the growth by assumption. A lack of deposition by the precursor alone, or a window's upper end, is therefore no sign that it's stable. In the other limit, if its carbon can also become graphite with no barrier, which may be too easy, the precursor alone first goes on depositing at 650 °C in rev-vdW-DF2. Only bare C atoms and chains become graphite, so any other fragments can jam the face, and delay that by over 100 K. Each functional takes free Ni(tmeda)Cl2 at its own lowest spin, with 0 unpaired electrons in rev-vdW-DF2, but 2 in r²SCAN+rVV10 and 2 in RPBE. On the face they all began from rev-vdW-DF2's spin, so one that favours another may bind it too weakly, by up to several tenths of an eV.", "rev-vdW-DF2": 923.0, "optB88-vdW": 873.0}, {"member": "NiSi₂(111)", "note": "With shared crowding, 898 K. Any metal from the precursor by itself grows at this compound face's rates, though it would soon cover the face, so such growth may be false. The precursor's carbon has no sink in the model's main runs, so any that stays shuts the face, and limits the growth by assumption. A lack of deposition by the precursor alone, or a window's upper end, is therefore no sign that it's stable. In the other limit, if its carbon can also become graphite with no barrier, which may be too easy, the precursor alone first goes on depositing at 575 °C in rev-vdW-DF2. Only bare C atoms and chains become graphite, so any other fragments can jam the face, and delay that by over 100 K. Each functional takes free Ni(tmeda)Cl2 at its own lowest spin, with 0 unpaired electrons in rev-vdW-DF2, but 2 in r²SCAN+rVV10 and 2 in RPBE. On the face they all began from rev-vdW-DF2's spin, so one that favours another may bind it too weakly, by up to several tenths of an eV. Near or below the simulated amounts of Ni*, CH3* and Cl*, DFT's layers rebuild the face or react, so their saturation is unsure, and a real face may go on reacting.", "rev-vdW-DF2": 848.0, "r²SCAN+rVV10": 848.0, "optB88-vdW": 848.0, "RPBE": 723.0}, {"member": "δ-Ni₂Si(100)", "note": "With shared crowding, 673 K. Any metal from the precursor by itself grows at this compound face's rates, though it would soon cover the face, so such growth may be false. The precursor's carbon has no sink in the model's main runs, so any that stays shuts the face, and limits the growth by assumption. A lack of deposition by the precursor alone, or a window's upper end, is therefore no sign that it's stable. In the other limit, if its carbon can also become graphite with no barrier, which may be too easy, the precursor alone first goes on depositing at 350 °C in rev-vdW-DF2. Only bare C atoms and chains become graphite, so any other fragments can jam the face, and delay that by over 100 K. NiCl2 leaves as fast as its vapour pressure in the model allows at 350 to 375 °C in r²SCAN+rVV10. That rate is an upper bound, and the pressure can be several powers of ten off, so any etching, onset or end of growth there is unsure. Each functional takes free Ni(tmeda)Cl2 at its own lowest spin, with 0 unpaired electrons in rev-vdW-DF2, but 2 in r²SCAN+rVV10 and 2 in RPBE. On the face they all began from rev-vdW-DF2's spin, so one that favours another may bind it too weakly, by up to several tenths of an eV.", "rev-vdW-DF2": 623.0, "r²SCAN+rVV10": 723.0, "optB88-vdW": 673.0, "RPBE": 848.0}]}, {"quantity": "the lowest temperature at which one dose of the precursor by itself leaves a C atom a nm² in broken ligands, in K", "methods_and_checks": ["Our own mean-field simulations of thermal ALD on one face of the film, every 25 °C from 50 to 650 °C, with rate constants from plane-wave DFT: rev-vdW-DF2's structures and vibrations, and each functional's single points. Doses are 10 Pa of the precursor for 2 s and 100 Pa of each co-reactant for 10 s. optB88-vdW is close kin to rev-vdW-DF2, and RPBE has no dispersion, which can give a molecule a false barrier to landing. The model has only the film's own surface and buries free carbon only where a quantity says so, so it can miss the decomposition that ends a real window. It assumes that by-products never return, so that an uphill cycle can run, that a dose of Si or B limits itself, and that just one layer of a compound film can react in a cycle, and mixes freely. It also assumes that H and a co-reactant's own species don't crowd the precursor's, though in DFT's layers they do. Many windows rest on that, so a note gives rev-vdW-DF2's value with shared crowding where it differs. Each cycle has its own list of steps, whose choice can change a carbon-bearing precursor's growth hundreds of times, and decide whether there is any. A full layer can jam, since a step's products need their whole size in it, which can give a false lack of growth. Growth can be very sensitive to those sizes: making one residue 7% smaller cut one cycle's a hundredfold, and giving fragments that differ only in H their own sizes, in place of one, moved some onsets by over 200 K, in several functionals alike. Growth counts as the film's where it's near its composition, the precursor doesn't go on depositing with its residues, and no one foreign solid stays favoured, with over one atom a nm² of its foreign elements on the face, through all the doses (in unlimited growth, the precursor's) of the last cycle, or of most of the last ones where they swing. One usually is after some dose, so a real film may be impure. Growth doesn't count as self-limited where a longer dose of the precursor, or of a co-reactant with Al or Zn, was found to raise the deposit steeply, to several layers. All four functionals put every checked deposition from a halide, a carbonyl or RuO4 too far uphill, by about half of its enthalpy's mean size, so a lack of growth, or etching, may be false even where they agree. This model missed our pass mark against published processes (70% of each outcome right, and temperatures within 50 K, better than guessing their median and 75% in order). So did an earlier version, whose cases guided its changes. It ran at its own doses, on flat faces, and is fitted to no case, but wasn't built blind to any. Growth counted, self-limited or not, at any temperature that the paper tried, unless one foreign solid stayed favoured. The figures are rev-vdW-DF2's. Its new cases are too few for a pass. Of 6 processes that grew the metal, it grew it in 3, but all of those are just old cases with one more dose. In 6 that grew an oxide or a nitride, it grew no metal, but nothing else either. For 7 precursors, its temperatures of decomposition were a mean 219 K from the published ones (42% of the absolute temperature; +162 K with its sign), or 120 K (23%; +40 K) if their carbon can become graphite, against 85 K for guessing their median. Many of the published ones are only upper bounds, and one is disputed. On the old cases, which are no test of the changes, it grew the metal in 19 of the 24 that did (RPBE in 4, and rev-vdW-DF2 in 2 if every adsorbate crowds every other), and wrongly in 3 of the 11 that didn't. It was off by 78 K (16%; +58 K) in 18 lowest reported temperatures of growth, against 47 K for guessing, and by 267 K (50%; +255 K) in 8 of decomposition, or 126 K (24%; +37 K) with graphite, against 86 K. Temperatures outside 50 to 650 °C count as those ends, and without graphite 9 of the 15 precursors didn't decompose below 650 °C. Most of the processes that grew the metal burn the ligands of Ru, Rh or Ir, and none confirms the model's growth from a chloride, or of a silicide or an aluminide. The model also missed our pass mark on published processes for Co, Cu, Ni, Pt, W and four nitrides, with no silicide or aluminide among them. They were listed beforehand, but the model was then changed after runs on closely related cycles, and a few weren't calculated. In rev-vdW-DF2 it grew the metal in 13 of 15 that did (7 if every adsorbate crowds every other, and 4 in RPBE), though two of those were only a Cu precursor's own decomposition. The count stayed at 13 until more of nitrogen's steps were added, which made it 14, but that came after these results had been seen, so the gain is no test. It grew the metal in just 2 of 12 more that had been set aside as poorer tests. It grew a conducting nitride in 2 of 10 that did, and only from 450 °C. Of 28 that gave an oxide, another nitride or nothing, it wrongly grew the conductor in 11 (4 with that crowding), and nothing in 14. With O₂ or O₃ as the only co-reactant, all 12 processes of Co, Cu, Ni and W really gave oxides, but it gave the metal in 7. It was off by a mean 122 K (23% of the absolute temperature; +89 K with its sign) in 11 lowest reported temperatures of growth, most of all on the nitrides, against 79 K for guessing their median. In 11 temperatures of decomposition, many only bounds and none on Cu or Ni, it was off by 264 K (51%; +264 K), or 135 K (26%; +84 K) with graphite, against 66 K. Those figures count as 650 °C the 2 that didn't grow below that, and the 7 that didn't decompose (1 with graphite)."], "members": [{"member": "NiSi(010)", "note": "None up to 923 K in rev-vdW-DF2 and RPBE. Any metal from the precursor by itself grows at this compound face's rates, though it would soon cover the face, so such growth may be false. The precursor's carbon has no sink in the model's main runs, so any that stays shuts the face, and limits the growth by assumption. A lack of deposition by the precursor alone, or a window's upper end, is therefore no sign that it's stable. Only bare C atoms and chains become graphite, so any other fragments can jam the face, and delay that by over 100 K. Each functional takes free Ni(tmeda)Cl2 at its own lowest spin, with 0 unpaired electrons in rev-vdW-DF2, but 2 in r²SCAN+rVV10 and 2 in RPBE. On the face they all began from rev-vdW-DF2's spin, so one that favours another may bind it too weakly, by up to several tenths of an eV. Near or below the simulated amounts of Ni*, DFT's layers rebuild the face or react, so their saturation is unsure, and a real face may go on reacting.", "optB88-vdW": 723.0}, {"member": "NiSi(111)", "note": "None up to 923 K in rev-vdW-DF2, r²SCAN+rVV10, optB88-vdW and RPBE. Any metal from the precursor by itself grows at this compound face's rates, though it would soon cover the face, so such growth may be false. The precursor's carbon has no sink in the model's main runs, so any that stays shuts the face, and limits the growth by assumption. A lack of deposition by the precursor alone, or a window's upper end, is therefore no sign that it's stable. In the other limit, if its carbon can also become graphite with no barrier, which may be too easy, the precursor alone first goes on depositing at 650 °C in rev-vdW-DF2. Only bare C atoms and chains become graphite, so any other fragments can jam the face, and delay that by over 100 K. Each functional takes free Ni(tmeda)Cl2 at its own lowest spin, with 0 unpaired electrons in rev-vdW-DF2, but 2 in r²SCAN+rVV10 and 2 in RPBE. On the face they all began from rev-vdW-DF2's spin, so one that favours another may bind it too weakly, by up to several tenths of an eV."}, {"member": "NiSi₂(111)", "note": "None up to 923 K in rev-vdW-DF2, r²SCAN+rVV10 and optB88-vdW. Any metal from the precursor by itself grows at this compound face's rates, though it would soon cover the face, so such growth may be false. The precursor's carbon has no sink in the model's main runs, so any that stays shuts the face, and limits the growth by assumption. A lack of deposition by the precursor alone, or a window's upper end, is therefore no sign that it's stable. In the other limit, if its carbon can also become graphite with no barrier, which may be too easy, the precursor alone first goes on depositing at 575 °C in rev-vdW-DF2. Only bare C atoms and chains become graphite, so any other fragments can jam the face, and delay that by over 100 K. Each functional takes free Ni(tmeda)Cl2 at its own lowest spin, with 0 unpaired electrons in rev-vdW-DF2, but 2 in r²SCAN+rVV10 and 2 in RPBE. On the face they all began from rev-vdW-DF2's spin, so one that favours another may bind it too weakly, by up to several tenths of an eV. Near or below the simulated amounts of Ni*, CH3* and Cl*, DFT's layers rebuild the face or react, so their saturation is unsure, and a real face may go on reacting.", "RPBE": 923.0}, {"member": "δ-Ni₂Si(100)", "note": "None up to 923 K in RPBE. Any metal from the precursor by itself grows at this compound face's rates, though it would soon cover the face, so such growth may be false. The precursor's carbon has no sink in the model's main runs, so any that stays shuts the face, and limits the growth by assumption. A lack of deposition by the precursor alone, or a window's upper end, is therefore no sign that it's stable. In the other limit, if its carbon can also become graphite with no barrier, which may be too easy, the precursor alone first goes on depositing at 350 °C in rev-vdW-DF2. Only bare C atoms and chains become graphite, so any other fragments can jam the face, and delay that by over 100 K. NiCl2 leaves as fast as its vapour pressure in the model allows at 350 to 375 °C in r²SCAN+rVV10. That rate is an upper bound, and the pressure can be several powers of ten off, so any etching, onset or end of growth there is unsure. Each functional takes free Ni(tmeda)Cl2 at its own lowest spin, with 0 unpaired electrons in rev-vdW-DF2, but 2 in r²SCAN+rVV10 and 2 in RPBE. On the face they all began from rev-vdW-DF2's spin, so one that favours another may bind it too weakly, by up to several tenths of an eV.", "r²SCAN+rVV10": 598.0, "optB88-vdW": 648.0}]}, {"quantity": "the lowest temperature at which the precursor by itself goes on depositing if its carbon can also become graphite with no barrier, in K", "methods_and_checks": ["Our own mean-field simulations of thermal ALD on one face of the film, every 25 °C from 50 to 650 °C, with rate constants from plane-wave DFT: rev-vdW-DF2's structures and vibrations, and each functional's single points. Doses are 10 Pa of the precursor for 2 s and 100 Pa of each co-reactant for 10 s. optB88-vdW is close kin to rev-vdW-DF2, and RPBE has no dispersion, which can give a molecule a false barrier to landing. The model has only the film's own surface and buries free carbon only where a quantity says so, so it can miss the decomposition that ends a real window. It assumes that by-products never return, so that an uphill cycle can run, that a dose of Si or B limits itself, and that just one layer of a compound film can react in a cycle, and mixes freely. It also assumes that H and a co-reactant's own species don't crowd the precursor's, though in DFT's layers they do. Many windows rest on that, so a note gives rev-vdW-DF2's value with shared crowding where it differs. Each cycle has its own list of steps, whose choice can change a carbon-bearing precursor's growth hundreds of times, and decide whether there is any. A full layer can jam, since a step's products need their whole size in it, which can give a false lack of growth. Growth can be very sensitive to those sizes: making one residue 7% smaller cut one cycle's a hundredfold, and giving fragments that differ only in H their own sizes, in place of one, moved some onsets by over 200 K, in several functionals alike. Growth counts as the film's where it's near its composition, the precursor doesn't go on depositing with its residues, and no one foreign solid stays favoured, with over one atom a nm² of its foreign elements on the face, through all the doses (in unlimited growth, the precursor's) of the last cycle, or of most of the last ones where they swing. One usually is after some dose, so a real film may be impure. Growth doesn't count as self-limited where a longer dose of the precursor, or of a co-reactant with Al or Zn, was found to raise the deposit steeply, to several layers. All four functionals put every checked deposition from a halide, a carbonyl or RuO4 too far uphill, by about half of its enthalpy's mean size, so a lack of growth, or etching, may be false even where they agree. This model missed our pass mark against published processes (70% of each outcome right, and temperatures within 50 K, better than guessing their median and 75% in order). So did an earlier version, whose cases guided its changes. It ran at its own doses, on flat faces, and is fitted to no case, but wasn't built blind to any. Growth counted, self-limited or not, at any temperature that the paper tried, unless one foreign solid stayed favoured. The figures are rev-vdW-DF2's. Its new cases are too few for a pass. Of 6 processes that grew the metal, it grew it in 3, but all of those are just old cases with one more dose. In 6 that grew an oxide or a nitride, it grew no metal, but nothing else either. For 7 precursors, its temperatures of decomposition were a mean 219 K from the published ones (42% of the absolute temperature; +162 K with its sign), or 120 K (23%; +40 K) if their carbon can become graphite, against 85 K for guessing their median. Many of the published ones are only upper bounds, and one is disputed. On the old cases, which are no test of the changes, it grew the metal in 19 of the 24 that did (RPBE in 4, and rev-vdW-DF2 in 2 if every adsorbate crowds every other), and wrongly in 3 of the 11 that didn't. It was off by 78 K (16%; +58 K) in 18 lowest reported temperatures of growth, against 47 K for guessing, and by 267 K (50%; +255 K) in 8 of decomposition, or 126 K (24%; +37 K) with graphite, against 86 K. Temperatures outside 50 to 650 °C count as those ends, and without graphite 9 of the 15 precursors didn't decompose below 650 °C. Most of the processes that grew the metal burn the ligands of Ru, Rh or Ir, and none confirms the model's growth from a chloride, or of a silicide or an aluminide. The model also missed our pass mark on published processes for Co, Cu, Ni, Pt, W and four nitrides, with no silicide or aluminide among them. They were listed beforehand, but the model was then changed after runs on closely related cycles, and a few weren't calculated. In rev-vdW-DF2 it grew the metal in 13 of 15 that did (7 if every adsorbate crowds every other, and 4 in RPBE), though two of those were only a Cu precursor's own decomposition. The count stayed at 13 until more of nitrogen's steps were added, which made it 14, but that came after these results had been seen, so the gain is no test. It grew the metal in just 2 of 12 more that had been set aside as poorer tests. It grew a conducting nitride in 2 of 10 that did, and only from 450 °C. Of 28 that gave an oxide, another nitride or nothing, it wrongly grew the conductor in 11 (4 with that crowding), and nothing in 14. With O₂ or O₃ as the only co-reactant, all 12 processes of Co, Cu, Ni and W really gave oxides, but it gave the metal in 7. It was off by a mean 122 K (23% of the absolute temperature; +89 K with its sign) in 11 lowest reported temperatures of growth, most of all on the nitrides, against 79 K for guessing their median. In 11 temperatures of decomposition, many only bounds and none on Cu or Ni, it was off by 264 K (51%; +264 K), or 135 K (26%; +84 K) with graphite, against 66 K. Those figures count as 650 °C the 2 that didn't grow below that, and the 7 that didn't decompose (1 with graphite)."], "members": [{"member": "NiSi(010)", "note": "Any metal from the precursor by itself grows at this compound face's rates, though it would soon cover the face, so such growth may be false. The precursor's carbon has no sink in the model's main runs, so any that stays shuts the face, and limits the growth by assumption. A lack of deposition by the precursor alone, or a window's upper end, is therefore no sign that it's stable. Only bare C atoms and chains become graphite, so any other fragments can jam the face, and delay that by over 100 K. Each functional takes free Ni(tmeda)Cl2 at its own lowest spin, with 0 unpaired electrons in rev-vdW-DF2, but 2 in r²SCAN+rVV10 and 2 in RPBE. On the face they all began from rev-vdW-DF2's spin, so one that favours another may bind it too weakly, by up to several tenths of an eV. Near or below the simulated amounts of Ni*, DFT's layers rebuild the face or react, so their saturation is unsure, and a real face may go on reacting."}, {"member": "NiSi(111)", "note": "No temperature can be given in r²SCAN+rVV10. With shared crowding, 898 K. Any metal from the precursor by itself grows at this compound face's rates, though it would soon cover the face, so such growth may be false. The precursor's carbon has no sink in the model's main runs, so any that stays shuts the face, and limits the growth by assumption. A lack of deposition by the precursor alone, or a window's upper end, is therefore no sign that it's stable. In the other limit, if its carbon can also become graphite with no barrier, which may be too easy, the precursor alone first goes on depositing at 650 °C in rev-vdW-DF2. Only bare C atoms and chains become graphite, so any other fragments can jam the face, and delay that by over 100 K. Each functional takes free Ni(tmeda)Cl2 at its own lowest spin, with 0 unpaired electrons in rev-vdW-DF2, but 2 in r²SCAN+rVV10 and 2 in RPBE. On the face they all began from rev-vdW-DF2's spin, so one that favours another may bind it too weakly, by up to several tenths of an eV.", "rev-vdW-DF2": 923.0, "optB88-vdW": 898.0, "RPBE": 848.0}, {"member": "NiSi₂(111)", "note": "With shared crowding, 898 K. Any metal from the precursor by itself grows at this compound face's rates, though it would soon cover the face, so such growth may be false. The precursor's carbon has no sink in the model's main runs, so any that stays shuts the face, and limits the growth by assumption. A lack of deposition by the precursor alone, or a window's upper end, is therefore no sign that it's stable. In the other limit, if its carbon can also become graphite with no barrier, which may be too easy, the precursor alone first goes on depositing at 575 °C in rev-vdW-DF2. Only bare C atoms and chains become graphite, so any other fragments can jam the face, and delay that by over 100 K. Each functional takes free Ni(tmeda)Cl2 at its own lowest spin, with 0 unpaired electrons in rev-vdW-DF2, but 2 in r²SCAN+rVV10 and 2 in RPBE. On the face they all began from rev-vdW-DF2's spin, so one that favours another may bind it too weakly, by up to several tenths of an eV. Near or below the simulated amounts of Ni*, CH3* and Cl*, DFT's layers rebuild the face or react, so their saturation is unsure, and a real face may go on reacting.", "rev-vdW-DF2": 848.0, "r²SCAN+rVV10": 848.0, "optB88-vdW": 848.0, "RPBE": 723.0}, {"member": "δ-Ni₂Si(100)", "note": "With shared crowding, 673 K. Any metal from the precursor by itself grows at this compound face's rates, though it would soon cover the face, so such growth may be false. The precursor's carbon has no sink in the model's main runs, so any that stays shuts the face, and limits the growth by assumption. A lack of deposition by the precursor alone, or a window's upper end, is therefore no sign that it's stable. In the other limit, if its carbon can also become graphite with no barrier, which may be too easy, the precursor alone first goes on depositing at 350 °C in rev-vdW-DF2. Only bare C atoms and chains become graphite, so any other fragments can jam the face, and delay that by over 100 K. NiCl2 leaves as fast as its vapour pressure in the model allows at 350 to 375 °C in r²SCAN+rVV10. That rate is an upper bound, and the pressure can be several powers of ten off, so any etching, onset or end of growth there is unsure. Each functional takes free Ni(tmeda)Cl2 at its own lowest spin, with 0 unpaired electrons in rev-vdW-DF2, but 2 in r²SCAN+rVV10 and 2 in RPBE. On the face they all began from rev-vdW-DF2's spin, so one that favours another may bind it too weakly, by up to several tenths of an eV.", "rev-vdW-DF2": 623.0, "r²SCAN+rVV10": 723.0, "optB88-vdW": 673.0, "RPBE": 848.0}]}, {"quantity": "the width of the film's window of self-limited growth up to 400 °C, in K (25 for each temperature in it)", "methods_and_checks": ["Our own mean-field simulations of thermal ALD on one face of the film, every 25 °C from 50 to 650 °C, with rate constants from plane-wave DFT: rev-vdW-DF2's structures and vibrations, and each functional's single points. Doses are 10 Pa of the precursor for 2 s and 100 Pa of each co-reactant for 10 s. optB88-vdW is close kin to rev-vdW-DF2, and RPBE has no dispersion, which can give a molecule a false barrier to landing. The model has only the film's own surface and buries free carbon only where a quantity says so, so it can miss the decomposition that ends a real window. It assumes that by-products never return, so that an uphill cycle can run, that a dose of Si or B limits itself, and that just one layer of a compound film can react in a cycle, and mixes freely. It also assumes that H and a co-reactant's own species don't crowd the precursor's, though in DFT's layers they do. Many windows rest on that, so a note gives rev-vdW-DF2's value with shared crowding where it differs. Each cycle has its own list of steps, whose choice can change a carbon-bearing precursor's growth hundreds of times, and decide whether there is any. A full layer can jam, since a step's products need their whole size in it, which can give a false lack of growth. Growth can be very sensitive to those sizes: making one residue 7% smaller cut one cycle's a hundredfold, and giving fragments that differ only in H their own sizes, in place of one, moved some onsets by over 200 K, in several functionals alike. Growth counts as the film's where it's near its composition, the precursor doesn't go on depositing with its residues, and no one foreign solid stays favoured, with over one atom a nm² of its foreign elements on the face, through all the doses (in unlimited growth, the precursor's) of the last cycle, or of most of the last ones where they swing. One usually is after some dose, so a real film may be impure. Growth doesn't count as self-limited where a longer dose of the precursor, or of a co-reactant with Al or Zn, was found to raise the deposit steeply, to several layers. All four functionals put every checked deposition from a halide, a carbonyl or RuO4 too far uphill, by about half of its enthalpy's mean size, so a lack of growth, or etching, may be false even where they agree. This model missed our pass mark against published processes (70% of each outcome right, and temperatures within 50 K, better than guessing their median and 75% in order). So did an earlier version, whose cases guided its changes. It ran at its own doses, on flat faces, and is fitted to no case, but wasn't built blind to any. Growth counted, self-limited or not, at any temperature that the paper tried, unless one foreign solid stayed favoured. The figures are rev-vdW-DF2's. Its new cases are too few for a pass. Of 6 processes that grew the metal, it grew it in 3, but all of those are just old cases with one more dose. In 6 that grew an oxide or a nitride, it grew no metal, but nothing else either. For 7 precursors, its temperatures of decomposition were a mean 219 K from the published ones (42% of the absolute temperature; +162 K with its sign), or 120 K (23%; +40 K) if their carbon can become graphite, against 85 K for guessing their median. Many of the published ones are only upper bounds, and one is disputed. On the old cases, which are no test of the changes, it grew the metal in 19 of the 24 that did (RPBE in 4, and rev-vdW-DF2 in 2 if every adsorbate crowds every other), and wrongly in 3 of the 11 that didn't. It was off by 78 K (16%; +58 K) in 18 lowest reported temperatures of growth, against 47 K for guessing, and by 267 K (50%; +255 K) in 8 of decomposition, or 126 K (24%; +37 K) with graphite, against 86 K. Temperatures outside 50 to 650 °C count as those ends, and without graphite 9 of the 15 precursors didn't decompose below 650 °C. Most of the processes that grew the metal burn the ligands of Ru, Rh or Ir, and none confirms the model's growth from a chloride, or of a silicide or an aluminide. The model also missed our pass mark on published processes for Co, Cu, Ni, Pt, W and four nitrides, with no silicide or aluminide among them. They were listed beforehand, but the model was then changed after runs on closely related cycles, and a few weren't calculated. In rev-vdW-DF2 it grew the metal in 13 of 15 that did (7 if every adsorbate crowds every other, and 4 in RPBE), though two of those were only a Cu precursor's own decomposition. The count stayed at 13 until more of nitrogen's steps were added, which made it 14, but that came after these results had been seen, so the gain is no test. It grew the metal in just 2 of 12 more that had been set aside as poorer tests. It grew a conducting nitride in 2 of 10 that did, and only from 450 °C. Of 28 that gave an oxide, another nitride or nothing, it wrongly grew the conductor in 11 (4 with that crowding), and nothing in 14. With O₂ or O₃ as the only co-reactant, all 12 processes of Co, Cu, Ni and W really gave oxides, but it gave the metal in 7. It was off by a mean 122 K (23% of the absolute temperature; +89 K with its sign) in 11 lowest reported temperatures of growth, most of all on the nitrides, against 79 K for guessing their median. In 11 temperatures of decomposition, many only bounds and none on Cu or Ni, it was off by 264 K (51%; +264 K), or 135 K (26%; +84 K) with graphite, against 66 K. Those figures count as 650 °C the 2 that didn't grow below that, and the 7 that didn't decompose (1 with graphite)."], "members": [{"member": "NiSi(010)", "note": "With shared crowding, 100 K. At 300 °C in RPBE the deposit's ratio of Si to Ni is over an eighth off 1, so some or all of it is another silicide or the metal, though it counts as NiSi. Any metal from the precursor by itself grows at this compound face's rates, though it would soon cover the face, so such growth may be false. The precursor's carbon has no sink in the model's main runs, so any that stays shuts the face, and limits the growth by assumption. A lack of deposition by the precursor alone, or a window's upper end, is therefore no sign that it's stable. Only bare C atoms and chains become graphite, so any other fragments can jam the face, and delay that by over 100 K. Each functional takes free Ni(tmeda)Cl2 at its own lowest spin, with 0 unpaired electrons in rev-vdW-DF2, but 2 in r²SCAN+rVV10 and 2 in RPBE. On the face they all began from rev-vdW-DF2's spin, so one that favours another may bind it too weakly, by up to several tenths of an eV. In rev-vdW-DF2 at 200 to 400 °C a dose converts or removes nearly all of the main solid in the one layer within reach, so with a deeper reach it might go on. Near or below the simulated amounts of Ni*, DFT's layers rebuild the face or react, so their saturation is unsure, and a real face may go on reacting.", "rev-vdW-DF2": 0.0, "r²SCAN+rVV10": 0.0, "optB88-vdW": 0.0}, {"member": "NiSi(111)", "note": "At 650 °C in RPBE the deposit's ratio of Si to Ni is over an eighth off 1, so some or all of it is another silicide or the metal, though it counts as NiSi. Any metal from the precursor by itself grows at this compound face's rates, though it would soon cover the face, so such growth may be false. The precursor's carbon has no sink in the model's main runs, so any that stays shuts the face, and limits the growth by assumption. A lack of deposition by the precursor alone, or a window's upper end, is therefore no sign that it's stable. In the other limit, if its carbon can also become graphite with no barrier, which may be too easy, the precursor alone first goes on depositing at 650 °C in rev-vdW-DF2. Only bare C atoms and chains become graphite, so any other fragments can jam the face, and delay that by over 100 K. Each functional takes free Ni(tmeda)Cl2 at its own lowest spin, with 0 unpaired electrons in rev-vdW-DF2, but 2 in r²SCAN+rVV10 and 2 in RPBE. On the face they all began from rev-vdW-DF2's spin, so one that favours another may bind it too weakly, by up to several tenths of an eV. In rev-vdW-DF2 at 275 to 400 °C a dose converts or removes nearly all of the main solid in the one layer within reach, so with a deeper reach it might go on.", "rev-vdW-DF2": 0.0, "r²SCAN+rVV10": 0.0, "optB88-vdW": 0.0, "RPBE": 0.0}, {"member": "NiSi₂(111)", "note": "Any metal from the precursor by itself grows at this compound face's rates, though it would soon cover the face, so such growth may be false. The precursor's carbon has no sink in the model's main runs, so any that stays shuts the face, and limits the growth by assumption. A lack of deposition by the precursor alone, or a window's upper end, is therefore no sign that it's stable. In the other limit, if its carbon can also become graphite with no barrier, which may be too easy, the precursor alone first goes on depositing at 575 °C in rev-vdW-DF2. Only bare C atoms and chains become graphite, so any other fragments can jam the face, and delay that by over 100 K. Each functional takes free Ni(tmeda)Cl2 at its own lowest spin, with 0 unpaired electrons in rev-vdW-DF2, but 2 in r²SCAN+rVV10 and 2 in RPBE. On the face they all began from rev-vdW-DF2's spin, so one that favours another may bind it too weakly, by up to several tenths of an eV. At 175 °C in rev-vdW-DF2; 200 °C in optB88-vdW, where no growth is given, Ni starts to deposit within 200 more cycles, though perhaps not as the pure film. A functional was run so long at one temperature at most, so growth may start late at others too. In rev-vdW-DF2 at 375 to 400 °C a dose converts or removes nearly all of the main solid in the one layer within reach, so with a deeper reach it might go on. Near or below the simulated amounts of Ni*, CH3* and Cl*, DFT's layers rebuild the face or react, so their saturation is unsure, and a real face may go on reacting.", "rev-vdW-DF2": 0.0, "r²SCAN+rVV10": 50.0, "optB88-vdW": 0.0, "RPBE": 0.0}, {"member": "δ-Ni₂Si(100)", "note": "Any metal from the precursor by itself grows at this compound face's rates, though it would soon cover the face, so such growth may be false. The precursor's carbon has no sink in the model's main runs, so any that stays shuts the face, and limits the growth by assumption. A lack of deposition by the precursor alone, or a window's upper end, is therefore no sign that it's stable. In the other limit, if its carbon can also become graphite with no barrier, which may be too easy, the precursor alone first goes on depositing at 350 °C in rev-vdW-DF2. Only bare C atoms and chains become graphite, so any other fragments can jam the face, and delay that by over 100 K. NiCl2 leaves as fast as its vapour pressure in the model allows at 350 to 375 °C in r²SCAN+rVV10. That rate is an upper bound, and the pressure can be several powers of ten off, so any etching, onset or end of growth there is unsure. Each functional takes free Ni(tmeda)Cl2 at its own lowest spin, with 0 unpaired electrons in rev-vdW-DF2, but 2 in r²SCAN+rVV10 and 2 in RPBE. On the face they all began from rev-vdW-DF2's spin, so one that favours another may bind it too weakly, by up to several tenths of an eV. In rev-vdW-DF2 at 50 to 400 °C a dose converts or removes nearly all of the main solid in the one layer within reach, so with a deeper reach it might go on. Near or below the simulated amounts of Si*, DFT's layers rebuild the face or react, so their saturation is unsure, and a real face may go on reacting.", "rev-vdW-DF2": 0.0, "r²SCAN+rVV10": 0.0, "optB88-vdW": 0.0, "RPBE": 0.0}]}]}